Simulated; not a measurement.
{"material": "I4₁md TaP(001) on F-43m CdTe(100)", "family": "metals on semiconductors and insulators", "design": {"substrate": "CdTe", "film": "TaP", "fit": 1}, "method": "One abrupt interface between two stoichiometric slabs in vacuum, at 0 K, with the film strained to the substrate. The bulk runs that line the slabs up are on that build too, but HSE06's edges are from an earlier one, and keep the places that they have there against the middle of r²SCAN+rVV10's gap. Indices are on the axes of each space group's standard setting. Each crystal was relaxed beforehand in r²SCAN+rVV10 in VASP. The learned potential PET-MAD ranked its faces and endings, and with D3 chose the arrangement, and but for magnetic metals and some other magnets set the film's thinning and inner displacements and each slab's far face, which DFT holds as they are. On earlier builds of our DFT code (PAW, 480 eV, dipole correction), r²SCAN+rVV10 first relaxed up to 6 Å on each side of the interface, and the same atoms of each slab alone, for up to three pairs of endings. The reported pair is the one that then had the highest work of separation less the cost of its two cuts, which is the potential's less what the bare slabs gain in DFT. The (001) of TaP is cut with its metal outermost. Wherever its bare slab's outer plane isn't yet wholly of P, the method starts that slab again with its outer bilayer slid and turned over, so that each Ta lies over an atom of P in the next bilayer, and each P over one of Ta. The film is then joined to the substrate again. PET-MAD, with D3, tries 48 placings of the two relaxed slabs as rigid bodies, and r²SCAN+rVV10 relaxes the best. That cell ends 0.55 J/m² above the first, so the first is reported. In the reported joined cell, TaP's outer plane is still wholly of Ta. The other bare slab is the search's own, and may not be its lowest. Band edges are those of the unstrained bulk crystals in HSE06, plus any spin–orbit shift, lined up by the atoms' potentials in each slab's middle, and followed to the interface along any field there. The spin–orbit shifts of CdTe are from r²SCAN in VASP.", "check_against_measurements": {"summary": "The barriers were compared with published measurements on 249 pairs, whatever face was measured and with a pair's two barriers related by its measured gap, and were 0.45 eV off for electrons and 0.53 for holes (root mean square), with the largest misses on wide gaps. Their differences between two substrates under one metal beat predicting none, though for electrons only narrowly without the gaps of over 5 eV, but those between two metals on one substrate didn't: they were 0.44 eV off against 0.38, though 70% of those measured at 0.2 eV or more had the right sign. The works were compared with those of 62 pairs, mostly from liquid drops on ceramics or glass and then raised by 28% (the median by which the solid metals' calculated surface energies exceed their liquids' measured surface tensions), and were 0.76 J/m² too high on average, most of all on nitrides, SiC and diamond, and their differences were worse than predicting none (1.04 against 0.54 J/m²). The dipole is unchecked. Where two metals' barriers were calculated to differ by 0.65 eV or more, the measured difference was typically a third of that, so a ranking of metals is the calculation's, and may not hold in real contacts. The 25 electron barriers that were calculated at 0.6 eV or less, with 1.5 eV or more for holes, were 0.5 eV too low on average. About a fifth of the library was added after this comparison: most of its magnets, ordered alloys and semimetals, every crystal of over 24 atoms, and those with Pr, Nd or a noble gas. Eleven electron barriers with those metals, seven of them Cr's, were then 0.77 eV off, or 0.43 without Cr on BN, which was 2.2 eV too low. Three more were stopped unfinished.", "properties": {"electron barrier": {"bar": "missed, with an error in a change of substrate of 0.63 eV, against a bar of 0.40 and 1.31 for predicting no change", "least_change_taken_as_resolved": "0.65 eV"}, "hole barrier": {"bar": "missed, with an error in a change of substrate of 0.80 eV, against a bar of 0.40 and 1.71 for predicting no change", "least_change_taken_as_resolved": "0.8 eV"}}, "failed": {"a barrier's change between two metals on one substrate": "an error of 0.44 eV, against a bar of 0.40 and 0.38 for predicting no change", "work of separation": "an error in a change of 1.04 J/m², against a bar of 0.45 and 0.54 for predicting no change"}}, "known_limit": "Against measurements of liquid metals on crystals with a gap, this method's works of separation did worse than predicting no change. They are those of ideal, clean faces, and can be many times the measured ones, above all on diamond, SiC and nitrides. Our DFT code often warns that a k-mesh, which is shifted off Γ, lacks the crystal's symmetry. For 107 bulk crystals with that warning, the HSE06 gaps were within 0.1 eV of VASP's. Its effect on the slabs is untested.", "warnings": ["Nothing tests how far the two crystals would react in time, or whether this interface could be grown. Other faces, endings or oxygen contents can give very different values."], "caution": "Some of these results are doubtful; see the notes after them.", "substrate": {"formula": "CdTe", "space_group": "F-43m", "lattice_lengths_A": [6.527, 6.527, 6.527], "face": "(100)", "cells_in_the_ending": 2, "outer_planes_before_relaxing": "Cd, Te₂ at 1.6 Å", "on_the_relaxed_bare_face": "each element's outermost atom lies at a depth of 0.0 Å for Cd and 0.0 Å for Te", "hse06_gap_eV": 1.29, "r2scan_rvv10_gap_without_spin_orbit_coupling_eV": 1.18, "spin_orbit_coupling_included": true, "bare_ionisation_energy_eV": 5.3, "bare_electron_affinity_eV": 4.01}, "film": {"formula": "TaP", "space_group": "I4_1md", "lattice_lengths_A": [3.318, 3.318, 11.35], "face": "(001)", "cells_in_the_ending": 1, "outer_planes_before_relaxing": "Ta, P at 0.9 Å, Ta at 2.8 Å", "on_the_relaxed_bare_face": "each element's outermost atom lies at a depth of 0.0 Å for P and 1.0 Å for Ta", "note": "The lattice lengths are the unstrained crystal's, and the bare levels the strained film's.", "bare_work_function_eV": 4.44}, "fit": "4 cells of TaP(001) on 2 of CdTe(100), with [100] along [001], in 42.6 Å² and 68 atoms; the film is strained by −1.6% and −1.6% in the plane and +1.7% along its normal", "values": {"electron_barrier_eV": 0.01, "hole_barrier_eV": 1.28, "work_of_separation_J_per_m2": 1.01, "shortest_distance_across_A": 2.86, "interface_dipole_eV": 0.42}, "standard_errors": {"electron_barrier_eV": 0.2, "hole_barrier_eV": 0.2, "interface_dipole_eV": 0.2}, "definitions": {"electron_barrier_eV": "The substrate's conduction edge less the Fermi level.", "hole_barrier_eV": "The Fermi level less the substrate's valence edge.", "work_of_separation_J_per_m2": "The energy to part the interface into two relaxed slabs, with the film still strained.", "shortest_distance_across_A": "The shortest distance between an atom of the substrate and one of the film.", "interface_dipole_eV": "How far joining raises the film's levels against the substrate's, from where a common vacuum level puts them.", "standard_errors": "Rough allowances for tied endings, a field in a slab, charge in r²SCAN's bands or a semimetal's gap on the k-mesh. They aren't statistical, and leave out the method's own error."}, "search": ["the learned potential PET-MAD, with D3's dispersion, relaxed 32 placings of 2 pairs of endings, and has a work of separation of 2.64 J/m² for this one, against its own bare slabs", "CdTe(100) is made neutral by a partly filled outer plane, and ends, before relaxing and in 2 cells of its face, in Cd, Te₂ at 1.6 Å", "TaP ends, before relaxing and in one cell of its face, in Ta, P at 0.9 Å, Ta at 2.8 Å"], "other_endings": null, "bonding": "shortest distance across 2.86 Å (Ta–Te, the film's atom first); contacts within 1.17 times their covalent radii and 0.7 Å of both atoms' shortest: Ta–Te 9.4 per nm² at 2.86–2.92 Å, Ta–Cd 9.4 per nm² at 2.88–2.95 Å", "structure": {"cell_A": [[4.615, 4.615, 0.0], [-4.615, 4.615, 0.0], [0.0, 0.0, 48.0]], "symbols": "Cd Te Te Cd Cd Te Te Cd Cd Te Te Cd Cd Te Te Cd Cd Te Te Cd Cd Te Te Cd Cd Te Te Cd P Ta P Ta P Ta P Ta P Ta P Ta P Ta P Ta P Ta P Ta P Ta P Ta P Ta P Ta P Ta P Ta P Ta P Ta P Ta P Ta", "substrate_atoms": 28, "positions_from_the_learned_potential_A": [[-2.31, 6.92, 6.96], [-0.32, 2.31, 7.0], [0.32, 6.92, 6.99], [0.0, 0.0, 8.67], [0.0, 4.62, 8.68], [2.31, 4.6, 10.32], [-2.31, 4.63, 10.32], [-2.31, 6.92, 11.95], [-2.31, 2.31, 11.95], [0.0, 2.31, 13.58], [-0.0, 6.92, 13.58], [-4.62, 4.62, 15.21], [0.0, 4.62, 15.21], [2.31, 4.62, 16.84], [-2.31, 4.62, 16.84], [-2.31, 6.92, 18.48], [-2.31, 2.31, 18.48], [-0.0, 2.31, 20.11], [-0.0, 6.92, 20.11], [-4.62, 4.62, 21.74], [0.0, 4.62, 21.74], [2.3, 4.36, 23.36], [-2.31, 4.89, 23.36], [-2.2, 4.91, 26.25], [-2.31, 2.32, 24.32], [-0.04, 2.35, 26.3], [0.04, 6.9, 26.3], [2.18, 4.36, 26.25], [3.45, 5.77, 41.04], [1.15, 5.77, 40.08], [2.3, 6.93, 38.14], [2.3, 4.62, 37.15], [1.14, 5.77, 35.26], [3.45, 5.77, 34.29], [2.3, 4.62, 32.39], [2.3, 6.93, 31.43], [3.45, 5.78, 29.52], [1.12, 1.17, 28.67], [1.14, 3.47, 41.04], [-1.16, 3.46, 40.08], [-0.01, 4.62, 38.14], [-0.01, 2.31, 37.15], [-1.16, 3.47, 35.26], [1.14, 3.47, 34.29], [-0.01, 2.31, 32.39], [-0.01, 4.62, 31.42], [1.15, 3.47, 29.52], [-1.15, 8.08, 28.66], [1.14, 8.08, 41.04], [3.45, 3.46, 40.08], [4.61, 4.62, 38.14], [-0.01, 6.93, 37.15], [3.45, 3.47, 35.26], [1.14, 8.08, 34.29], [-0.01, 6.93, 32.39], [4.6, 4.62, 31.42], [-3.46, 3.47, 29.52], [-1.17, 3.47, 28.66], [-1.16, 5.77, 41.04], [1.15, 1.16, 40.08], [2.3, 2.31, 38.14], [-2.32, 4.62, 37.15], [1.14, 1.16, 35.26], [-1.16, 5.77, 34.29], [-2.32, 4.62, 32.39], [2.3, 2.31, 31.42], [-1.16, 5.78, 29.52], [1.14, 5.78, 28.66]], "relaxed_positions_A": [[-2.31, 6.92, 6.96], [-0.32, 2.31, 7.0], [0.32, 6.92, 6.99], [0.0, 0.0, 8.67], [0.0, 4.62, 8.68], [2.31, 4.6, 10.32], [-2.31, 4.63, 10.32], [-2.31, 6.92, 11.95], [-2.31, 2.31, 11.95], [0.0, 2.31, 13.58], [0.0, 6.92, 13.58], [-4.62, 4.62, 15.21], [0.0, 4.62, 15.21], [2.31, 4.62, 16.84], [-2.31, 4.62, 16.84], [-2.31, 6.92, 18.48], [-2.31, 2.31, 18.48], [0.0, 2.31, 20.11], [0.0, 6.92, 20.11], [-4.62, 4.62, 21.74], [0.0, 4.62, 21.74], [2.3, 4.34, 23.34], [-2.3, 4.9, 23.34], [-2.12, 4.94, 26.25], [-2.31, 2.31, 24.29], [-0.08, 2.31, 26.29], [0.07, 6.94, 26.29], [2.11, 4.31, 26.25], [3.45, 5.77, 41.12], [1.15, 5.77, 40.17], [2.3, 6.93, 38.23], [2.3, 4.62, 37.24], [1.15, 5.77, 35.35], [3.45, 5.77, 34.37], [2.3, 4.62, 32.46], [2.3, 6.93, 31.48], [3.45, 5.78, 29.57], [1.15, 1.14, 28.66], [1.14, 3.47, 41.12], [-1.16, 3.46, 40.17], [-0.01, 4.62, 38.23], [-0.01, 2.31, 37.24], [-1.16, 3.47, 35.35], [1.15, 3.47, 34.37], [-0.01, 2.31, 32.47], [-0.01, 4.62, 31.47], [1.14, 3.45, 29.56], [-1.16, 8.1, 28.66], [1.14, 8.08, 41.12], [3.46, 3.46, 40.17], [4.61, 4.62, 38.23], [-0.01, 6.93, 37.24], [3.45, 3.47, 35.35], [1.15, 8.08, 34.37], [-0.01, 6.93, 32.47], [4.61, 4.62, 31.48], [-3.47, 3.46, 29.57], [-1.19, 3.48, 28.65], [-1.16, 5.77, 41.12], [1.15, 1.16, 40.17], [2.3, 2.31, 38.23], [-2.32, 4.62, 37.24], [1.15, 1.16, 35.35], [-1.16, 5.77, 34.37], [-2.31, 4.62, 32.46], [2.3, 2.31, 31.47], [-1.15, 5.79, 29.56], [1.17, 5.76, 28.65]], "largest_force_eV_per_A": 0.026}, "notes_on_the_results": {"warnings": ["CdTe's bare levels, and so the dipole, are those of its partly filled plane, and may be far from a real surface's. So may the line-up, where the crystals hardly bond.", "The Fermi level has reached r²SCAN's own conduction band, whose carriers hold it back, so the barriers are less sure. The edges are read just behind the relaxed atoms.", "TaP has few states at its Fermi level, which its faces, strain or doping can therefore move, and it's calculated without spin–orbit coupling.", "The joined cell has rearranged, moving an atom of Cd in CdTe by 2.9 Å, and another search could end elsewhere.", "Alone, the slab of CdTe has rearranged, moving an atom of Cd by 1.6 Å. Its bare levels are that slab's, and the work is measured against it.", "Alone, the slab of TaP has rearranged, moving an atom of Ta by 2.0 Å. Its bare levels are that slab's, and the work is measured against it.", "The new slab is one more start, and not a search of the face's reconstructions, and the second joined cell is one more placing. A lower joined cell would have a higher work, and could have another line-up and dipole. The comparison with measurements had each search's own bare slabs and joined cell, so it doesn't test a work that is found this way.", "The pairs of endings were ranked before this one was started again, and another could come first if it were too. The standard errors don't allow for that.", "Only the first pair of endings was started again, so the others' values aren't given."], "why_null": "Values of other_endings that aren't known to be sound are left out."}, "run_times": ["structure search with the learned potential PET-MAD and D3 (68 atoms): 212 s on 16 vCPUs (AMD EPYC).", "r²SCAN+rVV10 potentials and edges of a bulk crystal in our DFT code (2 atoms): 4 s on 16 vCPUs (AMD EPYC).", "HSE06 band edges of a bulk crystal in our DFT code (2 atoms): 9 s on 16 vCPUs (AMD EPYC).", "r²SCAN+rVV10 relaxation of a slab in our DFT code, 5 runs (28 to 68 atoms): 39 to 337 s each on 16 vCPUs (AMD EPYC, Intel Xeon).", "r²SCAN+rVV10 single point of a slab in our DFT code, 2 runs (68 atoms): 189 to 271 s each on 60 vCPUs (AMD EPYC, Intel Xeon).", "r²SCAN+rVV10 single point of a slab in our DFT code, 3 runs (28 to 40 atoms): 105 to 145 s each on 16 vCPUs (AMD EPYC).", "r²SCAN+rVV10 single point of a slab in our DFT code, 2 runs (68 atoms): 154 to 162 s each on 32 vCPUs (AMD EPYC).", "r²SCAN+rVV10 single point of a slab in our DFT code, 3 runs (28 to 40 atoms): 103 to 319 s each on 16 vCPUs (AMD EPYC, Intel Xeon).", "potentials and band edges of a bulk crystal in our DFT code, in r²SCAN+rVV10 (2 atoms): 12 s on 16 vCPUs (Intel Xeon).", "r²SCAN+rVV10 relaxation of a slab in our DFT code (40 atoms): 135 s on 8 vCPUs (AMD EPYC).", "search of a film's placings with the learned potential PET-MAD and D3 (68 atoms): 51 s on 16 vCPUs (AMD EPYC).", "r²SCAN+rVV10 relaxation of a slab in our DFT code (68 atoms): 204 s on 16 vCPUs (AMD EPYC).", "HSE06 band edges of CdTe, at listed points and over the zone, in our DFT code (2 atoms): 10 s on 16 vCPUs (AMD EPYC)."]}